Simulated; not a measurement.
{"property": "nucleation of a metal on a surface: a small cluster, flat against heaped", "metal": "Rh", "atoms": 4, "substrate": "Ir(111)", "series": ["Rh clusters on Ir(111), by the number of atoms", "Clusters of 4 atoms on Ir(111), by the metal", "Clusters of 4 Rh atoms, by the substrate"], "slab": "The slab was cut from the bulk crystal, and its lowest 32 atoms are held. Its cell has 64 atoms.", "method": "Plane-wave PAW DFT, with a dipole correction, a 3×3 k-mesh and 0.15 eV of Gaussian smearing, from which the energies are extrapolated to none. r²SCAN+rVV10 (cutoff 570 eV) chose the structures. RPBE (420 eV) and PBEsol (420 eV) relaxed those again wherever they give a value, with no wider search. Each of these has its own lattice constant. In the DFT code each final energy had a search for lower electronic states with collinear spins, which doesn't try every magnetic order. There is no spin–orbit, zero-point or thermal term, and no vibrations were calculated. The free atom is in each method's lowest state, which needn't be the real atom's.", "search": "The learned potentials PET-MAD-S v1.6.0 and PET-OMat-S v1.0.0 (with D3) relaxed 200 random, grown and altered starts, and any that split or came within 4.3 Å of its periodic image was dropped. r²SCAN+rVV10 at 450 eV on a 2×2 k-mesh shifted off Γ began to relax 17 of their low structures, and went on with 7, of which 3 had the full settings. A potential also chose some of the relaxations' steps, but every structure here ends on DFT's own forces (at most 0.06 eV/Å, or 0.08 in the other relaxed methods).", "definitions": "A cluster is heaped if an atom sits on top of others, or stands over 1.2 Å above one and clearly further from the slab, so an upright one counts. Any other is called flat, and can be tilted, puckered or even three-dimensional. Either may be a saddle. One under which a bond of the slab has parted counts apart, as reacted. Reactions, alloying and defects weren't searched for. But for their difference, the energies are of the lower of flat and heaped, and a positive binding is a gain.", "known_errors": "This method missed our own marks against measurements. In r²SCAN+rVV10, dimers' binding on metals had a median error of 47% (0.09 eV; always guessing the measured median gives 34%), too strong in 6 of 14, with the right sign in 10 of 11 changes over 0.1 eV. Lone atoms' binding, nearly all on metals, had a median error of 26% (0.53 eV; always guessing the measured median gives 15%), too strong in 21 of 26, with the right sign in 48 of 62 changes over 0.1 eV. Whether the flat cluster of six is the lower gave the observed wetting in 50 of 59 pairs, and wrongly said 'wets' in 9 and 'does not wet' in 0, while guessing that metals alone are wetted gets 50. No nitride, silica or passivated face was among these. A search of twice the effort from another seed, on 25 random pairs of this sort, ended over 0.1 eV lower for 8 of 129 structures and as much higher for 1 (by at most 1.2 eV, or 11% of that one's binding against free atoms). It found 6 forms that the first hadn't, and missed 3. With a denser mesh (and a metal one layer thicker) or a wider sheet, the binding per atom of 12 clusters of four against free atoms moved by at most 0.09 eV (2%). Heaped less flat moved by at most 0.11 eV (10% of its mean size), but for one case whose new search missed the lowest heap, by 2.0 eV.", "doubts": ["Some of these results are doubtful; see the notes after them."], "energies_eV": {"heaped less flat, for the whole cluster (positive if flat is lower)": {"r²SCAN+rVV10": 1.41, "RPBE": 0.91, "PBEsol": 1.18}, "binding per atom, against lone adatoms": {"r²SCAN+rVV10": 0.53, "RPBE": 0.37, "PBEsol": 0.51}, "binding of the last atom, against a lone adatom": {"r²SCAN+rVV10": 0.66, "RPBE": 0.49, "PBEsol": 0.77}, "energy per atom over the bulk metal": {"r²SCAN+rVV10": 0.77, "RPBE": 0.65, "PBEsol": 0.89}, "binding per atom, against free atoms": {"r²SCAN+rVV10": 5.02, "RPBE": 4.34, "PBEsol": 5.78}, "binding against two clusters, of 2 and 2 atoms": {"r²SCAN+rVV10": 1.05, "RPBE": 0.73, "PBEsol": 1.07}}, "agreement_on_the_sign": {"heaped less flat, for the whole cluster (positive if flat is lower)": "all 3 methods agree", "binding per atom, against lone adatoms": "all 3 methods agree"}, "structures_in_r²SCAN+rVV10": {"surface_cell_ang": [[10.84, 0.0], [5.42, 9.39]], "flat": {"shape": "planar", "raised_atoms": 0, "distances_between_neighbours_ang": [2.62, 2.62, 2.64, 2.64, 2.64], "each_atom's_nearest_in_the_slab_ang": ["Ir 2.56, Ir 2.56, Ir 2.67", "Ir 2.59, Ir 2.62, Ir 2.63", "Ir 2.59, Ir 2.62, Ir 2.63", "Ir 2.58, Ir 2.60, Ir 2.60"], "heights_over_the_clean_slab's_highest_atom_but_H_ang": [2.1, 2.1, 2.1, 2.09], "largest_move_of_a_slab_atom_but_H_ang": 0.08, "bader_charge_e": 0.24, "atoms'_Hirshfeld_moments_muB": [1.0, 1.1, 1.1, 1.0], "moment_of_the_cell_muB": 5.2, "work_function_eV": 4.51, "binding_within_the_cluster_lifted_off_and_frozen_eV": 7.85, "binding_of_that_frozen_cluster_to_the_slab_eV": 12.24, "distance_to_its_periodic_image_ang": 7.3, "atoms_from_its_middle_ang": ["Rh -1.96 -1.13 0.00", "Rh -0.66 1.14 0.00", "Rh 0.65 -1.14 0.00", "Rh 1.97 1.14 -0.01"], "nearest_slab_atoms_ang": ["Ir -0.72 -2.04 -2.05", "Ir -2.13 0.40 -2.05", "Ir 0.65 0.38 -2.09", "Ir 2.00 2.74 -2.05", "Ir 3.38 0.36 -2.05", "Ir -0.74 2.75 -2.06", "Ir 2.01 -2.01 -2.06", "Ir -3.44 -1.98 -2.06"]}, "heaped": {"shape": "three-dimensional", "raised_atoms": 1, "distances_between_neighbours_ang": [2.47, 2.47, 2.47, 2.55, 2.55, 2.55], "each_atom's_nearest_in_the_slab_ang": ["Ir 4.36", "Ir 2.59, Ir 2.59, Ir 2.64", "Ir 2.59, Ir 2.59, Ir 2.64", "Ir 2.59, Ir 2.59, Ir 2.64"], "heights_over_the_clean_slab's_highest_atom_but_H_ang": [4.08, 2.1, 2.1, 2.1], "largest_move_of_a_slab_atom_but_H_ang": 0.07, "bader_charge_e": 0.3, "atoms'_Hirshfeld_moments_muB": [-0.1, 0.5, 0.5, 0.5], "moment_of_the_cell_muB": 1.5, "work_function_eV": 4.52, "binding_within_the_cluster_lifted_off_and_frozen_eV": 9.25, "binding_of_that_frozen_cluster_to_the_slab_eV": 9.43, "distance_to_its_periodic_image_ang": 8.3, "atoms_from_its_middle_ang": ["Rh 0.00 0.00 1.49", "Rh 0.00 1.47 -0.50", "Rh 1.27 -0.73 -0.50", "Rh -1.27 -0.74 -0.50"], "nearest_slab_atoms_ang": ["Ir -1.41 0.81 -2.56", "Ir 0.00 -1.63 -2.56", "Ir 1.41 0.81 -2.56", "Ir -2.72 -1.57 -2.54", "Ir 2.72 -1.57 -2.54", "Ir 0.00 3.15 -2.54"]}}, "lone_adatom": {"binding_against_the_free_atom_eV": {"r²SCAN+rVV10": 4.49, "RPBE": 3.97, "PBEsol": 5.27}, "in_r²SCAN+rVV10": {"each_atom's_nearest_in_the_slab_ang": ["Ir 2.48, Ir 2.48, Ir 2.48"], "heights_over_the_clean_slab's_highest_atom_but_H_ang": [1.9], "largest_move_of_a_slab_atom_but_H_ang": 0.1, "bader_charge_e": 0.1, "atoms'_Hirshfeld_moments_muB": [0.6], "moment_of_the_cell_muB": 0.9, "work_function_eV": 4.99}}, "free_atom's_unpaired_electrons": {"r²SCAN+rVV10": 3.0, "RPBE": 3.0, "PBEsol": 3.0}, "bulk_metal_cohesive_energy_eV": {"r²SCAN+rVV10": 5.79, "RPBE": 4.99, "PBEsol": 6.68}, "clean_slab_in_r²SCAN+rVV10": {"work_function_eV": 5.57}, "other_runs": "Those of the lone adatom, the clean slab and the other references are in this pair's record of two atoms, and each smaller cluster's in its own.", "notes_on_the_results": {"doubts": ["With 4 Rh a learned potential gave a lower structure that came too near its periodic image, such as an endless chain, so a larger cell may hold a lower and longer shape."]}, "run_times": ["search for a cluster's structures on the learned potential PET-MAD-S v1.6.0 (68 atoms): 404 s on 8 vCPUs (AMD EPYC).", "search for a cluster's structures on the learned potential PET-OMat-S v1.0.0 (68 atoms): 161 s on 8 vCPUs (AMD EPYC).", "r²SCAN+rVV10 points of a first look at a cluster (first steps chosen on PET-MAD-S v1.6.0, corrected to them), in the DFT code, 8 runs (68 atoms): 178 to 670 s each on 8 vCPUs (AMD EPYC, Intel Xeon).", "r²SCAN+rVV10 points of a first look at a cluster (first steps chosen on PET-OMat-S v1.0.0, corrected to them), in the DFT code, 9 runs (68 atoms): 281 to 555 s each on 8 vCPUs (AMD EPYC, Intel Xeon).", "r²SCAN+rVV10 points that relax a cluster (first steps chosen on PET-OMat-S v1.0.0, corrected to them), in the DFT code (68 atoms): 219 s on 8 vCPUs (Intel Xeon).", "r²SCAN+rVV10 points that relax a cluster, with the search for lower states (first steps chosen on PET-OMat-S v1.0.0, corrected to them), in the DFT code, 2 runs (68 atoms): 1,064 to 1,228 s each on 16 vCPUs (AMD EPYC).", "r²SCAN+rVV10 points that relax a cluster, with the search for lower states (first steps chosen on PET-MAD-S v1.6.0, corrected to them), in the DFT code (68 atoms): 2,717 s on 16 vCPUs (AMD EPYC).", "RPBE points that relax a cluster, with the search for lower states (first steps chosen on PET-OMat-S v1.0.0, corrected to them), in the DFT code, 2 runs (68 atoms): 221 to 764 s each on 16 vCPUs (AMD EPYC, Intel Xeon).", "PBEsol points that relax a cluster, with the search for lower states (first steps chosen on PET-OMat-S v1.0.0, corrected to them), in the DFT code, 2 runs (68 atoms): 540 to 730 s each on 16 vCPUs (Intel Xeon).", "r²SCAN+rVV10 single points of a cluster lifted off its slab, with the search for lower states, in the DFT code, 2 runs (4 atoms): 964 to 1,334 s each on 8 vCPUs (AMD EPYC, Intel Xeon)."]}